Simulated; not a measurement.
{"material": "Fm-3m ZrO₂(110) on P-4m2 AlInP₂(100) [zincblende (110)]", "family": "junctions of semiconductors and insulators", "design": {"substrate": "AlInP2", "film": "ZrO2 Fm-3m", "fit": 1}, "method": "One abrupt interface between two stoichiometric slabs in vacuum, at 0 K, with the film strained to the substrate. Indices are on the axes of each space group's standard setting. Each crystal was relaxed beforehand in r²SCAN+rVV10 in VASP. The learned potential PET-MAD ranked its faces and endings, and with D3 chose the arrangement, and but for magnetic metals and some other magnets set the film's thinning and inner displacements and each slab's far face, which DFT holds as they are. r²SCAN+rVV10 in our DFT code (PAW, 480 eV, dipole correction) relaxed up to 6 Å on each side of the interface, and the same atoms of each slab alone, for up to three pairs of endings. The values are those of the pair with the highest work of separation less the cost of its two cuts, which is the potential's less what the bare slabs gain in DFT. Band edges are those of the unstrained bulk crystals in HSE06, plus any spin–orbit shift from r²SCAN in VASP, lined up by the atoms' potentials in each slab's middle, and followed to the interface along any field there.", "check_against_measurements": {"summary": "The valence offsets were compared with published measurements on 103 pairs, whatever face was measured, and the conduction offsets on 40, many of them derived from measured gaps. They were 0.91 and 0.93 eV off (root mean square). Half of the valence offsets were within 0.38 eV, but 19 missed by over 1 eV, and the worst by 3.9 eV. Sorted afterwards, those with a face that is said to be made neutral by a partly filled plane, or with a warning of a field, did no better than predicting no change, and those with a gap of over 6 eV were about 1.2 eV off. The work and the dipole are unchecked. About a fifth of the library was added after this comparison: most of its magnets, ordered alloys and semimetals, every crystal of over 24 atoms, and those with Pr, Nd or a noble gas.", "properties": {"valence offset": {"bar": "missed, with a mean error in a change of 0.92 eV, against a bar of 0.35 and 1.76 for predicting no change", "least_change_taken_as_resolved": "0.95 eV"}, "conduction offset": {"bar": "missed, with a mean error in a change of 0.70 eV, against a bar of 0.35 and 1.42 for predicting no change", "least_change_taken_as_resolved": "0.95 eV"}}}, "known_limit": "Our DFT code often warns that a k-mesh, which is shifted off Γ, lacks the crystal's symmetry. For 107 bulk crystals with that warning, the HSE06 gaps were within 0.1 eV of VASP's. Its effect on the slabs is untested.", "warnings": ["Under this face, AlInP₂'s ordered cell has planes with unlike shares of In and Al, where a random alloy's are alike. So its bare levels and the values belong to this ordering and ending, and needn't be the alloy's.", "AlInP₂ is a small ordered cell, which stands for a crystal whose mixed atoms are usually disordered. Its gap and band edges may differ from a random one's by a few tenths of an eV.", "Nothing tests how far the two crystals would react in time, or whether this interface could be grown. Other faces, endings or oxygen contents can give very different values."], "caution": "Some of these results are doubtful; see the notes after them.", "substrate": {"formula": "AlInP2", "space_group": "P-4m2", "lattice_lengths_A": [4.0, 4.0, 5.688], "face": "(100)", "cells_in_the_ending": 1, "outer_planes_before_relaxing": "AlP, InP at 2.0 Å", "on_the_relaxed_bare_face": "each element's outermost atom lies at a depth of 0.0 Å for P, 0.7 Å for Al and 2.1 Å for In", "hse06_gap_eV": 2.19, "r2scan_rvv10_gap_without_spin_orbit_coupling_eV": 1.84, "spin_orbit_coupling_included": true, "bare_ionisation_energy_eV": 5.94, "bare_electron_affinity_eV": 3.76}, "film": {"formula": "ZrO2", "space_group": "Fm-3m", "lattice_lengths_A": [5.081, 5.081, 5.081], "face": "(110)", "cells_in_the_ending": 1, "outer_planes_before_relaxing": "ZrO₂, ZrO₂ at 1.8 Å", "on_the_relaxed_bare_face": "each element's outermost atom lies at a depth of 0.0 Å for O and 0.8 Å for Zr", "note": "The lattice lengths are the unstrained crystal's, and the bare levels the strained film's.", "hse06_gap_eV": 5.0, "r2scan_rvv10_gap_without_spin_orbit_coupling_eV": 3.89, "spin_orbit_coupling_included": true, "bare_ionisation_energy_eV": 7.33, "bare_electron_affinity_eV": 2.33}, "fit": "4 cells of ZrO₂(110) on 3 of AlInP₂(100), with [1-10] along [011], in 68.2 Å² and 192 atoms; the film is strained by −3.0% and −3.6% in the plane and +2.9% along its normal", "values": {"valence_offset_eV": -3.16, "conduction_offset_eV": -0.35, "work_of_separation_J_per_m2": 1.28, "shortest_distance_across_A": 1.72, "interface_dipole_eV": -1.77, "alignment": "staggered (type II), with the lower conduction edge in ZrO₂ and the higher valence edge in AlInP₂"}, "standard_errors": {}, "definitions": {"valence_offset_eV": "The film's valence edge less the substrate's.", "conduction_offset_eV": "The film's conduction edge less the substrate's.", "work_of_separation_J_per_m2": "The energy to part the interface into two relaxed slabs, with the film still strained.", "shortest_distance_across_A": "The shortest distance between an atom of the substrate and one of the film.", "interface_dipole_eV": "How far joining raises the film's levels against the substrate's, from where a common vacuum level puts them."}, "search": ["the learned potential PET-MAD, with D3's dispersion, relaxed 32 placings of 2 pairs of endings, and has a work of separation of 1.42 J/m² for this one", "AlInP₂ ends, before relaxing and in one cell of its face, in AlP, InP at 2.0 Å", "ZrO₂ ends, before relaxing and in one cell of its face, in ZrO₂, ZrO₂ at 1.8 Å", "AlInP₂'s indices are on its ordered cell's axes, and its (100) is the (110) face of its parent zincblende"], "other_endings": ["in the same DFT with AlInP₂ ending in InP, AlP at 2.0 Å, which ranks 0.50 J/m² behind: valence offset −2.46 eV, conduction offset +0.35 eV, dipole −0.91 eV and work of separation 0.78 J/m², with a bare ionisation energy of 5.78 eV for AlInP₂ and O–In nearest across (its joined cell's furthest atom, of O, moved 1.48 Å; less sure, for a rearranged joined cell and the start of a reaction or of mixing)"], "bonding": "shortest distance across 1.72 Å (O–Al, the film's atom first); contacts within 1.17 times their covalent radii and 0.7 Å of both atoms' shortest: O–Al 2.9 per nm² at 1.72–1.77 Å, Zr–P 2.9 per nm² at 2.76–2.79 Å", "structure": {"cell_A": [[4.0, 5.688, 0.0], [-7.999, 5.688, 0.0], [0.0, 0.0, 53.76]], "symbols": "In P Al P In P Al P In P Al P In P Al P In P Al P In P Al P In P Al P In P Al P In P Al P In P Al P In P Al P In P Al P In P Al P In P Al P In P Al P Zr O O Zr O O Zr O O Zr O O Zr O O Zr O O Zr O O Zr O O Zr O O Zr O O Zr O O Zr O O Zr O O Zr O O Zr O O Zr O O Zr O O Zr O O Zr O O Zr O O Zr O O Zr O O Zr O O Zr O O Zr O O Zr O O Zr O O Zr O O Zr O O Zr O O Zr O O Zr O O Zr O O Zr O O Zr O O Zr O O Zr O O Zr O O Zr O O Zr O O Zr O O Zr O O Zr O O Zr O O", "substrate_atoms": 60, "positions_from_the_learned_potential_A": [[-4.01, 5.27, 7.71], [-2.0, 9.63, 7.13], [-2.0, 8.51, 9.21], [-4.0, 7.22, 9.26], [-4.0, 5.67, 11.3], [-2.0, 9.79, 11.26], [-2.0, 8.53, 13.27], [-4.0, 7.24, 13.27], [-4.0, 5.69, 15.27], [-2.0, 9.83, 15.27], [-2.0, 8.53, 17.27], [-4.0, 7.24, 17.27], [-4.0, 5.69, 19.27], [-2.0, 9.83, 19.27], [-2.02, 8.47, 21.24], [-4.03, 7.18, 21.33], [-4.07, 5.59, 23.39], [-2.06, 9.74, 23.19], [-2.06, 8.39, 25.16], [-4.1, 7.09, 25.47], [-4.01, 10.95, 7.71], [1.99, 3.94, 7.13], [-6.0, 8.51, 9.21], [-0.0, 1.53, 9.26], [-4.0, 11.36, 11.3], [2.0, 4.11, 11.26], [-6.0, 8.53, 13.27], [0.0, 1.55, 13.27], [0.0, 0.0, 15.27], [2.0, 4.14, 15.27], [-6.0, 8.53, 17.27], [0.0, 1.55, 17.27], [0.0, 0.0, 19.27], [2.0, 4.14, 19.27], [-6.01, 8.51, 21.25], [-0.0, 1.53, 21.27], [-3.99, 11.37, 23.34], [1.98, 4.17, 23.2], [-6.08, 8.15, 24.79], [-0.08, 1.5, 25.34], [-0.01, 5.27, 7.71], [-2.0, 3.94, 7.13], [-2.0, 2.82, 9.21], [-0.0, 7.22, 9.26], [0.0, 5.67, 11.3], [-2.0, 4.11, 11.26], [-2.0, 2.84, 13.27], [0.0, 7.24, 13.27], [0.0, 5.69, 15.27], [-2.0, 4.14, 15.27], [-2.0, 2.84, 17.27], [0.0, 7.24, 17.27], [0.0, 5.69, 19.27], [-2.0, 4.14, 19.27], [-1.98, 2.85, 21.26], [0.02, 7.24, 21.3], [0.04, 5.8, 23.45], [-1.95, 4.27, 23.13], [-1.9, 3.01, 25.1], [0.13, 7.38, 25.44], [1.1, 7.14, 46.37], [-0.9, 2.17, 46.63], [-6.88, 6.42, 46.63], [0.1, 1.46, 44.9], [-3.89, 10.7, 44.73], [2.09, 6.44, 44.73], [1.11, 7.14, 42.83], [-0.87, 2.15, 42.89], [-6.9, 6.43, 42.89], [0.11, 1.45, 41.05], [-3.87, 10.69, 41.06], [2.09, 6.44, 41.05], [1.11, 7.14, 39.21], [-0.87, 2.16, 39.21], [-6.91, 6.44, 39.21], [0.11, 1.45, 37.36], [-3.87, 10.69, 37.36], [2.09, 6.44, 37.36], [1.11, 7.14, 35.51], [-0.87, 2.16, 35.51], [-6.91, 6.44, 35.51], [0.11, 1.45, 33.66], [-3.87, 10.69, 33.66], [2.09, 6.44, 33.66], [1.16, 7.11, 31.86], [-0.88, 2.14, 31.73], [-6.9, 6.45, 31.92], [-0.02, 1.53, 29.85], [-3.86, 10.83, 30.02], [1.95, 6.3, 29.96], [1.01, 6.96, 28.12], [-1.23, 2.33, 28.32], [-6.89, 6.51, 28.05], [-2.9, 9.99, 46.37], [-4.9, 5.02, 46.63], [-2.88, 3.57, 46.63], [-3.9, 4.3, 44.9], [0.11, 7.85, 44.73], [-1.91, 9.29, 44.73], [-2.89, 9.98, 42.83], [-4.87, 5.0, 42.89], [-2.9, 3.59, 42.89], [-3.89, 4.3, 41.05], [0.13, 7.84, 41.06], [-1.91, 9.28, 41.05], [-2.89, 9.99, 39.21], [-4.87, 5.0, 39.21], [-2.91, 3.6, 39.21], [-3.89, 4.3, 37.36], [0.13, 7.84, 37.36], [-1.91, 9.28, 37.36], [-2.89, 9.99, 35.51], [-4.87, 5.0, 35.51], [-2.91, 3.6, 35.51], [-3.89, 4.3, 33.66], [0.13, 7.84, 33.66], [-1.91, 9.28, 33.66], [-2.94, 10.02, 31.85], [-4.9, 5.02, 31.71], [-2.92, 3.59, 31.88], [-3.96, 4.35, 30.05], [0.24, 8.02, 29.79], [-2.04, 9.15, 29.86], [-2.8, 10.16, 28.16], [-4.71, 4.99, 28.25], [-1.73, 4.16, 26.41], [-0.9, 4.3, 46.37], [1.1, 5.02, 46.63], [-4.88, 9.26, 46.63], [2.1, 4.3, 44.9], [-5.88, 7.85, 44.73], [0.09, 3.6, 44.73], [-0.89, 4.3, 42.83], [1.13, 5.0, 42.89], [-4.9, 9.28, 42.89], [2.11, 4.3, 41.05], [-5.87, 7.84, 41.06], [0.09, 3.6, 41.05], [-0.89, 4.3, 39.21], [1.13, 5.0, 39.21], [-4.91, 9.28, 39.21], [2.11, 4.3, 37.36], [-5.87, 7.84, 37.36], [0.09, 3.6, 37.36], [-0.89, 4.3, 35.51], [1.13, 5.0, 35.51], [-4.91, 9.28, 35.51], [2.11, 4.3, 33.66], [-5.87, 7.84, 33.66], [0.09, 3.6, 33.66], [-0.85, 4.25, 31.84], [1.13, 4.99, 31.91], [-4.9, 9.27, 31.74], [2.19, 4.22, 29.86], [-5.97, 7.75, 29.99], [0.17, 3.69, 29.98], [-0.85, 4.4, 28.11], [1.13, 4.96, 27.93], [-4.61, 9.08, 28.27], [-4.9, 7.14, 46.37], [-2.9, 7.86, 46.63], [-0.88, 6.42, 46.63], [-1.9, 7.14, 44.9], [-1.89, 5.01, 44.73], [-3.91, 6.44, 44.73], [-4.89, 7.14, 42.83], [-2.87, 7.84, 42.89], [-0.9, 6.43, 42.89], [-1.89, 7.14, 41.05], [-1.87, 5.0, 41.06], [-3.91, 6.44, 41.05], [-4.89, 7.14, 39.21], [-2.87, 7.84, 39.21], [-0.91, 6.44, 39.21], [-1.89, 7.14, 37.36], [-1.87, 5.0, 37.36], [-3.91, 6.44, 37.36], [-4.89, 7.14, 35.51], [-2.87, 7.84, 35.51], [-0.91, 6.44, 35.51], [-1.89, 7.14, 33.66], [-1.87, 5.0, 33.66], [-3.91, 6.44, 33.66], [-4.92, 7.18, 31.86], [-2.85, 7.84, 31.89], [-0.86, 6.42, 31.7], [-1.8, 7.11, 30.05], [-1.99, 4.84, 29.86], [-3.79, 6.67, 29.87], [-4.97, 7.05, 28.2], [-2.39, 9.48, 26.45], [-1.05, 6.52, 28.22]], "relaxed_positions_A": [[-4.01, 5.27, 7.71], [-2.0, 9.63, 7.13], [-2.0, 8.51, 9.21], [-4.0, 7.22, 9.26], [-4.0, 5.67, 11.3], [-2.0, 9.79, 11.26], [-2.0, 8.53, 13.27], [-4.0, 7.24, 13.27], [-4.0, 5.69, 15.27], [-2.0, 9.83, 15.27], [-2.0, 8.53, 17.27], [-4.0, 7.24, 17.27], [-4.0, 5.69, 19.27], [-2.0, 9.83, 19.27], [-2.01, 8.49, 21.24], [-4.03, 7.19, 21.34], [-4.08, 5.61, 23.38], [-2.05, 9.74, 23.22], [-2.06, 8.38, 25.17], [-4.12, 7.09, 25.51], [-4.01, 10.95, 7.71], [1.99, 3.94, 7.13], [-6.0, 8.51, 9.21], [-0.0, 1.53, 9.26], [-4.0, 11.36, 11.3], [2.0, 4.11, 11.26], [-6.0, 8.53, 13.27], [0.0, 1.55, 13.27], [0.0, 0.0, 15.27], [2.0, 4.14, 15.27], [-6.0, 8.53, 17.27], [0.0, 1.55, 17.27], [0.0, 0.0, 19.27], [2.0, 4.14, 19.27], [-6.01, 8.52, 21.24], [-0.0, 1.53, 21.29], [-3.98, 11.38, 23.35], [1.99, 4.17, 23.22], [-6.09, 8.16, 24.81], [-0.09, 1.49, 25.39], [-0.01, 5.27, 7.71], [-2.0, 3.94, 7.13], [-2.0, 2.82, 9.21], [-0.0, 7.22, 9.26], [0.0, 5.67, 11.3], [-2.0, 4.11, 11.26], [-2.0, 2.84, 13.27], [0.0, 7.24, 13.27], [0.0, 5.69, 15.27], [-2.0, 4.14, 15.27], [-2.0, 2.84, 17.27], [0.0, 7.24, 17.27], [0.0, 5.69, 19.27], [-2.0, 4.14, 19.27], [-1.98, 2.86, 21.25], [0.02, 7.24, 21.31], [0.05, 5.8, 23.42], [-1.96, 4.28, 23.15], [-1.9, 3.01, 25.09], [0.14, 7.36, 25.47], [1.12, 7.12, 46.4], [-0.88, 2.15, 46.66], [-6.86, 6.4, 46.67], [0.12, 1.44, 44.93], [-3.87, 10.68, 44.77], [2.11, 6.42, 44.76], [1.13, 7.12, 42.86], [-0.85, 2.13, 42.93], [-6.88, 6.41, 42.92], [0.13, 1.43, 41.09], [-3.85, 10.67, 41.09], [2.11, 6.42, 41.09], [1.13, 7.12, 39.24], [-0.85, 2.14, 39.24], [-6.89, 6.42, 39.24], [0.13, 1.43, 37.39], [-3.85, 10.67, 37.39], [2.11, 6.42, 37.39], [1.13, 7.12, 35.54], [-0.85, 2.14, 35.54], [-6.89, 6.42, 35.54], [0.13, 1.43, 33.7], [-3.85, 10.67, 33.7], [2.11, 6.42, 33.7], [1.18, 7.09, 31.84], [-0.85, 2.11, 31.75], [-6.86, 6.41, 31.98], [-0.01, 1.52, 29.83], [-3.85, 10.82, 30.06], [1.96, 6.27, 29.98], [1.0, 6.94, 28.05], [-1.24, 2.32, 28.36], [-6.88, 6.5, 28.07], [-2.88, 9.97, 46.4], [-4.88, 5.0, 46.66], [-2.86, 3.55, 46.67], [-3.88, 4.28, 44.93], [0.13, 7.83, 44.77], [-1.89, 9.27, 44.76], [-2.87, 9.96, 42.86], [-4.85, 4.97, 42.93], [-2.88, 3.57, 42.92], [-3.87, 4.28, 41.09], [0.15, 7.82, 41.09], [-1.89, 9.26, 41.09], [-2.87, 9.97, 39.24], [-4.85, 4.98, 39.24], [-2.89, 3.58, 39.24], [-3.87, 4.28, 37.39], [0.15, 7.82, 37.39], [-1.89, 9.26, 37.39], [-2.87, 9.97, 35.54], [-4.85, 4.98, 35.54], [-2.89, 3.58, 35.54], [-3.87, 4.28, 33.7], [0.15, 7.82, 33.7], [-1.89, 9.26, 33.7], [-2.92, 10.0, 31.84], [-4.86, 5.0, 31.73], [-2.89, 3.56, 31.91], [-3.94, 4.33, 30.05], [0.26, 8.0, 29.81], [-2.03, 9.13, 29.89], [-2.8, 10.14, 28.17], [-4.71, 4.97, 28.28], [-1.77, 4.15, 26.44], [-0.88, 4.28, 46.4], [1.12, 5.0, 46.66], [-4.86, 9.24, 46.67], [2.12, 4.28, 44.93], [-5.87, 7.83, 44.77], [0.11, 3.58, 44.76], [-0.87, 4.28, 42.86], [1.15, 4.97, 42.93], [-4.88, 9.26, 42.92], [2.13, 4.28, 41.09], [-5.85, 7.82, 41.09], [0.11, 3.58, 41.09], [-0.87, 4.28, 39.24], [1.15, 4.98, 39.24], [-4.89, 9.26, 39.24], [2.13, 4.28, 37.39], [-5.85, 7.82, 37.39], [0.11, 3.58, 37.39], [-0.87, 4.28, 35.54], [1.15, 4.98, 35.54], [-4.89, 9.26, 35.54], [2.13, 4.28, 33.7], [-5.85, 7.82, 33.7], [0.11, 3.58, 33.7], [-0.83, 4.23, 31.82], [1.15, 4.96, 31.94], [-4.88, 9.26, 31.77], [2.21, 4.2, 29.87], [-5.97, 7.73, 30.03], [0.18, 3.69, 29.99], [-0.86, 4.38, 28.1], [1.14, 4.95, 27.93], [-4.61, 9.07, 28.31], [-4.88, 7.12, 46.4], [-2.88, 7.84, 46.66], [-0.86, 6.4, 46.67], [-1.88, 7.12, 44.93], [-1.87, 4.99, 44.77], [-3.89, 6.42, 44.76], [-4.87, 7.12, 42.86], [-2.85, 7.82, 42.93], [-0.88, 6.41, 42.92], [-1.87, 7.12, 41.09], [-1.85, 4.98, 41.09], [-3.89, 6.42, 41.09], [-4.87, 7.12, 39.24], [-2.85, 7.82, 39.24], [-0.89, 6.42, 39.24], [-1.87, 7.12, 37.39], [-1.85, 4.98, 37.39], [-3.89, 6.42, 37.39], [-4.87, 7.12, 35.54], [-2.85, 7.82, 35.54], [-0.89, 6.42, 35.54], [-1.87, 7.12, 33.7], [-1.85, 4.98, 33.7], [-3.89, 6.42, 33.7], [-4.91, 7.17, 31.85], [-2.82, 7.81, 31.92], [-0.84, 6.4, 31.72], [-1.78, 7.09, 30.06], [-1.98, 4.83, 29.89], [-3.77, 6.67, 29.88], [-4.96, 7.03, 28.17], [-2.36, 9.43, 26.49], [-1.03, 6.5, 28.24]], "largest_force_eV_per_A": 0.02}, "notes_on_the_results": {"warnings": ["In the slab of ZrO₂, the elements' potentials have shifted from the bulk's by amounts that differ by 0.39 eV, and their mean places its edges.", "The joined cell has rearranged, moving an atom of O in ZrO₂ by 2.4 Å, and another search could end elsewhere.", "The crystals have begun to react or mix, and the values include that. These atoms have lost at least half of their shortest bonds to their own crystal, and are bonded to the other: 2 O of ZrO₂ (from Zr to Al)."]}, "run_times": ["structure search with the learned potential PET-MAD and D3 (192 atoms): 441 s on 16 vCPUs (Intel Xeon).", "r²SCAN+rVV10 potentials and edges of a bulk crystal in our DFT code, 2 runs (3 to 4 atoms): 3 to 5 s each on 16 vCPUs (AMD EPYC).", "HSE06 band edges of a bulk crystal in our DFT code, 2 runs (3 to 4 atoms): 7 s each on 16 vCPUs (AMD EPYC, Intel Xeon).", "r²SCAN+rVV10 relaxation of a slab in our DFT code, 5 runs (60 to 192 atoms): 26 to 506 s each on 16 vCPUs (AMD EPYC).", "r²SCAN+rVV10 single point of a slab in our DFT code, 5 runs (60 to 192 atoms): 25 to 197 s each on 16 vCPUs (AMD EPYC)."]}